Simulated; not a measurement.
{"subject": "a clean grain boundary", "material": "Ge (diamond)", "boundary": "Σ7 (321)[-111] symmetric tilt boundary", "method": "Plane-wave PAW DFT in our DFT code, at 0 K, without vibrations or spin–orbit coupling. The cell is a periodic bicrystal of 80 atoms, with two equivalent boundaries about 15 Å apart. r²SCAN relaxed its atoms (to 0.01 eV/Å, from a shaken start in place of the program's test for saddles) and its third vector, with the other two held at r²SCAN's bulk lattice. The boundary's energy is the bicrystal's excess over the perfect crystal, on the same k-points in the plane. The work of separation is the energy to part one boundary into two faces in the same repeat, so it has no plastic work and no larger reconstruction. The faces are as the cut leaves them, and may keep part of the boundary. r²SCAN relaxed the faces on a coarser mesh, and their energy is on the bicrystal's. The values in HSE06 and PBEsol are single points on r²SCAN's structures, scaled evenly to each method's own bulk volume. The bicrystal's mesh has 7 k-points (5 in HSE06), a Gaussian smearing of 0.01 eV is extrapolated to none, and the smooth cutoff's middle is 450 eV in r²SCAN, 300 eV in HSE06 and 450 eV in PBEsol. The search for lower electronic states was on for these energies.", "search": "Potentials only proposed the structures. 1,096 trials, many with annealing, varied the grains' slide and the boundary's number of atoms, in repeats of up to 2 coincidence cells. Most ran on Tersoff's and Kumagai's potentials for silicon, scaled to this lattice, and the learned potential PET-MAD ranked the best. The first two searches, which were independent, ended on the same energy. r²SCAN relaxed 2 candidates, and this is the lowest that ended soundly, or the simplest within 0.003 J/m² plus 0.7% of it. The cut is the weakest that the potential found among 58 flat and wavy ones, with the two weakest compared in r²SCAN.", "lab_check": "Our energies of semiconductors' boundaries have no lab check, as we found no usable measurement in Si or Ge.", "our_tests": "These are of samples from all our crystals. Of 62 boundaries searched again, about three times as long and from other seeds, 4 fell by 3 to 5% in energy and no other by over 1%. In 30, grains 1.7 times as thick changed the energy by 1.3% on average (at most 6.5%), and the excess volume by 0.03 Å (10% of its mean). Relaxing 13 again, with no symmetry and the program's own tolerances and test for saddles, left 12 within 0.5%, while one grain of the other transformed. On six, VASP's r²SCAN was within 3% of our DFT code's in the work of separation, and in the energy within 4%, or 0.003 J/m² for a twin of 0.02.", "doubts": ["Its work of separation is an upper bound, as a larger repeat or a further search may find a weaker cut."], "geometry": {"relation": "The upper grain is the lower one turned by 180° about the boundary's normal.", "disorientation_deg": 38.2, "lower_grain's_directions": {"x": "[-111]", "y": "[1-45]"}, "r²SCAN_lattice_constants_A": [5.677, 5.677, 5.677], "in_series": ["symmetric tilt about [-111], at 38.2° (the tilt angle, which is 0° on (110))", "symmetric tilt about [11-2], at 135.6° (the tilt angle, which is 0° on (1-10))"]}, "boundary_energy_J_m2": {"r²SCAN": 0.624, "HSE06": 0.613, "PBEsol": 0.535}, "work_of_separation_J_m2": {"r²SCAN": 1.81, "HSE06": 1.78, "PBEsol": 1.68}, "agreement": "The methods agree on the sign of the boundary's energy, and span 14% of r²SCAN's value. The methods agree on the sign of the work of separation, and span 7% of r²SCAN's value.", "r²SCAN_plain_faces": {"about": "r²SCAN relaxed the perfect crystal's slab, 14 Å thick or more and in its smallest repeat, at the flat cut on this plane that the potential found weakest. Where the grains' planes differ, it's the mean of their two slabs. The work to those faces is the work of that cleaving less the boundary's energy.", "work_of_cleaving_the_perfect_crystal_J_m2": 2.39, "work_of_separation_to_those_faces_J_m2": 1.76}, "r²SCAN_form": {"about": "A bond joins atoms within 3.07 Å. An atom is disturbed if its nearest shells, of twelve or more atoms, lie, as a root mean square, over a tenth of the shortest bond from their places in either grain. A hole's radius is the distance from its middle to the nearest nucleus. Counts are for one boundary.", "excess_volume_A3_per_A2": 0.08, "repeat_in_coincidence_cells": 1, "repeat's_area_A2": 60.3, "the_boundary's_plane_is": "no mirror or glide plane", "disturbed_atoms_per_nm2": 31.5, "net_bonds_missing_per_nm2": 0.0, "bonds_cut_in_separation_per_nm2": 10.0, "shortest_distances_A": {"bicrystal": {"Ge–Ge": 2.4}, "bulk": {"Ge–Ge": 2.46}}, "roomiest_hole's_radius_A": {"bicrystal": 2.89, "bulk": 2.46}}, "r²SCAN_sites": {"about": "The 12 most disturbed of the boundary's unlike sites, and then the bulk's.", "columns": ["element", "height_over_the_boundary_A", "in_each_repeat", "bonds", "shortest_bond_A", "mean_bond_A", "voronoi_volume_A3", "bader_charge_e"], "rows": [["Ge", -0.76, 1, 4, 2.41, 2.46, 23.4, -0.01], ["Ge", -1.07, 1, 4, 2.41, 2.44, 22.3, -0.06], ["Ge", -0.02, 1, 4, 2.44, 2.5, 25.1, 0.01], ["Ge", 0.33, 1, 4, 2.42, 2.43, 22.4, -0.03], ["Ge", 1.28, 1, 4, 2.4, 2.42, 22.5, -0.06], ["Ge", -1.57, 1, 4, 2.42, 2.43, 22.0, -0.03], ["Ge", -1.18, 1, 4, 2.42, 2.51, 24.8, 0.02], ["Ge", 1.17, 1, 4, 2.4, 2.42, 22.7, 0.0], ["Ge", 1.45, 1, 4, 2.46, 2.53, 26.0, 0.02], ["Ge", -2.09, 1, 4, 2.46, 2.47, 24.2, 0.0], ["Ge", 1.93, 1, 4, 2.4, 2.43, 21.6, -0.02], ["Ge", 2.47, 1, 4, 2.4, 2.45, 22.6, 0.0], ["Ge", "bulk", null, 4, 2.46, 2.46, 22.9, 0.0]]}, "band_edges_eV": {"about": "The bicrystal's levels are of its sampled k-points alone, which can miss their extremes by tenths of an eV, and a level within about 0.05 eV of an edge can't be told from it. The grains' edges are the perfect crystal's, aligned by the potentials at the atoms in their middles, and where the grains differ, the edge nearer to midgap is taken, and their offset alone narrows the cell's gap. A level beyond its edge, or a gap wider than the crystal's, comes from that sampling or the thin grains, and means only that no level was found in the gap there.", "r²SCAN": {"gap": 0.38, "the_perfect_crystal's_gap": 0.35, "highest_filled_level_over_the_valence_edge": -0.07, "lowest_empty_level_over_the_conduction_edge": -0.04}, "HSE06": {"gap": 0.71, "the_perfect_crystal's_gap": 0.71, "highest_filled_level_over_the_valence_edge": -0.07, "lowest_empty_level_over_the_conduction_edge": -0.08}}, "r²SCAN_other_forms": [{"repeat_in_coincidence_cells": 2, "boundary_energy_J_m2": 0.724, "excess_volume_A3_per_A2": 0.11}], "r²SCAN_structure": {"about": "The relaxed bicrystal, in Cartesian Å. One boundary lies at z = 15.25, and the other at about 0.", "cell": [[6.555, 6.131, 0.0], [-3.277, 6.131, 0.0], [0.0, 0.0, 30.506]], "atoms": ["Ge 2.04 5.38 0.33", "Ge 1.20 7.48 1.17", "Ge -1.23 7.67 1.28", "Ge -1.18 3.75 1.45", "Ge 1.26 3.72 1.93", "Ge 5.29 5.78 2.30", "Ge -2.11 5.78 2.47", "Ge 4.57 8.05 3.01", "Ge 2.15 8.07 3.30", "Ge 1.23 10.26 3.95", "Ge 2.06 4.16 4.15", "Ge -1.21 6.28 4.73", "Ge 1.25 6.36 4.82", "Ge -1.19 2.37 5.36", "Ge 1.25 2.34 5.53", "Ge 2.09 10.72 6.22", "Ge -2.01 4.52 6.24", "Ge 4.53 6.79 6.93", "Ge 2.07 6.78 7.07", "Ge 1.26 8.99 7.77", "Ge 2.08 2.79 7.78", "Ge -1.20 4.96 8.54", "Ge 1.26 4.97 8.55", "Ge 5.35 7.24 9.22", "Ge -2.02 7.15 9.26", "Ge 2.07 9.42 10.05", "Ge 4.52 9.38 10.11", "Ge 4.56 5.52 10.76", "Ge 2.10 5.41 10.81", "Ge 1.26 7.60 11.49", "Ge -1.21 7.58 11.52", "Ge 1.21 3.63 12.28", "Ge -1.21 3.70 12.43", "Ge 5.39 5.99 13.04", "Ge -1.99 5.92 13.16", "Ge 2.23 8.04 13.68", "Ge 4.62 8.13 14.08", "Ge 1.24 10.19 14.18", "Ge 2.14 3.33 14.50", "Ge -1.18 7.05 15.24", "Ge 1.23 6.89 15.58", "Ge 2.08 4.78 16.42", "Ge 4.51 4.60 16.53", "Ge 4.46 8.52 16.70", "Ge 2.02 8.54 17.18", "Ge -2.01 6.49 17.55", "Ge 5.39 6.48 17.72", "Ge -1.30 4.21 18.26", "Ge 1.13 4.19 18.55", "Ge 2.05 2.01 19.21", "Ge 1.22 8.10 19.40", "Ge 4.49 5.98 19.99", "Ge 2.02 5.91 20.07", "Ge 4.47 9.90 20.61", "Ge 2.03 9.93 20.78", "Ge 1.19 1.55 21.47", "Ge 5.29 7.74 21.49", "Ge -1.25 5.48 22.19", "Ge 1.21 5.49 22.33", "Ge 2.02 3.28 23.02", "Ge 1.19 9.48 23.04", "Ge 4.48 7.31 23.79", "Ge 2.02 7.29 23.80", "Ge -2.08 5.03 24.47", "Ge 5.30 5.11 24.51", "Ge 1.20 2.85 25.30", "Ge -1.24 2.88 25.36", "Ge -1.28 6.75 26.02", "Ge 1.18 6.86 26.07", "Ge 2.02 4.67 26.74", "Ge 4.49 4.68 26.77", "Ge 2.06 8.64 27.53", "Ge 4.49 8.56 27.68", "Ge -2.11 6.27 28.29", "Ge 5.26 6.35 28.41", "Ge 1.05 4.23 28.93", "Ge -1.34 4.14 29.33", "Ge 2.04 2.08 29.44", "Ge 1.13 8.93 29.75", "Ge 4.45 5.21 30.49"]}, "notes_on_the_results": {"doubts": ["In r²SCAN the cleaved cell is spin-polarised."]}, "run_times": ["search for the boundary's low forms, on Tersoff's potential for silicon (in LAMMPS) and the learned potential PET-MAD: 621 s on 16 vCPUs (Intel Xeon).", "search for the boundary's low forms, on Kumagai's potential for silicon (in LAMMPS) and the learned potential PET-MAD: 789 s on 16 vCPUs (Intel Xeon).", "r²SCAN relaxation of the bulk, in our DFT code (2 atoms): 6 s on 16 vCPUs (AMD EPYC).", "r²SCAN relaxation of one form of the boundary, with single points of it and of the perfect crystal, in our DFT code, 2 runs (80 to 170 atoms): 231 to 358 s each on 16 vCPUs (AMD EPYC, Intel Xeon).", "r²SCAN single points of the bicrystal and the perfect crystal, in our DFT code, 2 runs (80 to 170 atoms): 21 s each on one H100.", "search for the weakest cut, on the learned potential PET-MAD (80 atoms): 56 s on 16 vCPUs (Intel Xeon).", "r²SCAN relaxation and single point of the cleaved cell, in our DFT code, 2 runs (80 atoms): 20 to 24 s each on one H100.", "HSE06 relaxation of the bulk, in our DFT code (2 atoms): 26 s on 16 vCPUs (AMD EPYC).", "HSE06 single points of the bicrystal and the perfect crystal, in our DFT code (80 atoms): 36 s on one H100.", "HSE06 single point of the cleaved cell, in our DFT code (80 atoms): 30 s on one H100.", "PBEsol relaxation of the bulk, in our DFT code (2 atoms): 5 s on 16 vCPUs (AMD EPYC).", "PBEsol single points of the bicrystal and the perfect crystal, in our DFT code (80 atoms): 16 s on one H100.", "PBEsol single point of the cleaved cell, in our DFT code (80 atoms): 23 s on one H100.", "search for the perfect crystal's weakest flat cut, on the learned potential PET-MAD (38 atoms): 27 s on 8 vCPUs (AMD EPYC).", "r²SCAN relaxation and single point of the cleaved cell, in our DFT code (38 atoms): 174 s on 8 vCPUs (AMD EPYC)."]}